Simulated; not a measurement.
{"material": "Im-3m Nb(100) on Pmc2₁ ScAlN₂(010) [wurtzite (10-10)]", "family": "metals on semiconductors and insulators", "design": {"substrate": "ScAlN2", "film": "Nb", "fit": 1}, "method": "One abrupt interface between two stoichiometric slabs in vacuum, at 0 K, with the film strained to the substrate. Indices are on the axes of each space group's standard setting. Each crystal was relaxed beforehand in r²SCAN+rVV10 in VASP. The learned potential PET-MAD ranked its faces and endings, and with D3 chose the arrangement, and but for magnetic metals and some other magnets set the film's thinning and inner displacements and each slab's far face, which DFT holds as they are. r²SCAN+rVV10 in our DFT code (PAW, 480 eV, dipole correction) relaxed up to 6 Å on each side of the interface, and the same atoms of each slab alone, for up to three pairs of endings. The values are those of the pair with the highest work of separation less the cost of its two cuts, which is the potential's less what the bare slabs gain in DFT. Band edges are those of the unstrained bulk crystals in HSE06, plus any spin–orbit shift from r²SCAN in VASP, lined up by the atoms' potentials in each slab's middle, and followed to the interface along any field there.", "check_against_measurements": {"summary": "The barriers were compared with published measurements on 249 pairs, whatever face was measured and with a pair's two barriers related by its measured gap, and were 0.45 eV off for electrons and 0.53 for holes (root mean square), with the largest misses on wide gaps. Their differences between two substrates under one metal beat predicting none, though for electrons only narrowly without the gaps of over 5 eV, but those between two metals on one substrate didn't: they were 0.44 eV off against 0.38, though 70% of those measured at 0.2 eV or more had the right sign. The works were compared with those of 62 pairs, mostly from liquid drops on ceramics or glass and then raised by 28% (the median by which the solid metals' calculated surface energies exceed their liquids' measured surface tensions), and were 0.76 J/m² too high on average, most of all on nitrides, SiC and diamond, and their differences were worse than predicting none (1.04 against 0.54 J/m²). The dipole is unchecked. Where two metals' barriers were calculated to differ by 0.65 eV or more, the measured difference was typically a third of that, so a ranking of metals is the calculation's, and may not hold in real contacts. The 25 electron barriers that were calculated at 0.6 eV or less, with 1.5 eV or more for holes, were 0.5 eV too low on average. About a fifth of the library was added after this comparison: most of its magnets, ordered alloys and semimetals, every crystal of over 24 atoms, and those with Pr, Nd or a noble gas. Eleven electron barriers with those metals, seven of them Cr's, were then 0.77 eV off, or 0.43 without Cr on BN, which was 2.2 eV too low. Three more were stopped unfinished.", "properties": {"electron barrier": {"bar": "missed, with an error in a change of substrate of 0.63 eV, against a bar of 0.40 and 1.31 for predicting no change", "least_change_taken_as_resolved": "0.65 eV"}, "hole barrier": {"bar": "missed, with an error in a change of substrate of 0.80 eV, against a bar of 0.40 and 1.71 for predicting no change", "least_change_taken_as_resolved": "0.8 eV"}}, "failed": {"a barrier's change between two metals on one substrate": "an error of 0.44 eV, against a bar of 0.40 and 0.38 for predicting no change", "work of separation": "an error in a change of 1.04 J/m², against a bar of 0.45 and 0.54 for predicting no change"}}, "known_limit": "Against measurements of liquid metals on crystals with a gap, this method's works of separation did worse than predicting no change. They are those of ideal, clean faces, and can be many times the measured ones, above all on diamond, SiC and nitrides.", "warnings": ["Under this face, ScAlN₂'s ordered cell has planes with unlike shares of Sc and Al, where a random alloy's are alike. So its bare levels and the values belong to this ordering and ending, and needn't be the alloy's.", "ScAlN₂ is a small ordered cell, which stands for a crystal whose mixed atoms are usually disordered. Its gap and band edges may differ from a random one's by a few tenths of an eV.", "Nothing tests how far the two crystals would react in time, or whether this interface could be grown. Other faces, endings or oxygen contents can give very different values."], "substrate": {"formula": "ScAlN2", "space_group": "Pmc2_1", "lattice_lengths_A": [3.322, 5.916, 4.934], "face": "(010)", "cells_in_the_ending": 1, "outer_planes_before_relaxing": "ScN, AlN at 1.0 Å, AlN at 2.8 Å", "on_the_relaxed_bare_face": "each element's outermost atom lies at a depth of 0.0 Å for Sc, 0.0 Å for N and 0.9 Å for Al", "hse06_gap_eV": 4.21, "r2scan_rvv10_gap_without_spin_orbit_coupling_eV": 3.37, "spin_orbit_coupling_included": false, "bare_ionisation_energy_eV": 4.51, "bare_electron_affinity_eV": 0.3}, "film": {"formula": "Nb", "space_group": "Im-3m", "lattice_lengths_A": [3.294, 3.294, 3.294], "face": "(100)", "cells_in_the_ending": 1, "outer_planes_before_relaxing": "Nb, Nb at 1.6 Å", "note": "The lattice lengths are the unstrained crystal's, and the bare levels the strained film's.", "bare_work_function_eV": 3.62}, "fit": "3 cells of Nb(100) on 2 of ScAlN₂(010), with [001] along [100], in 32.8 Å² and 85 atoms; the film is strained by +0.8% and −0.1% in the plane and −0.3% along its normal", "values": {"electron_barrier_eV": 1.65, "hole_barrier_eV": 2.56, "work_of_separation_J_per_m2": 2.59, "shortest_distance_across_A": 2.08, "interface_dipole_eV": 1.67}, "standard_errors": {}, "definitions": {"electron_barrier_eV": "The substrate's conduction edge less the Fermi level.", "hole_barrier_eV": "The Fermi level less the substrate's valence edge.", "work_of_separation_J_per_m2": "The energy to part the interface into two relaxed slabs, with the film still strained.", "shortest_distance_across_A": "The shortest distance between an atom of the substrate and one of the film.", "interface_dipole_eV": "How far joining raises the film's levels against the substrate's, from where a common vacuum level puts them."}, "search": ["the learned potential PET-MAD, with D3's dispersion, relaxed 32 placings, and has a work of separation of 2.86 J/m² for this one", "ScAlN₂ ends, before relaxing and in one cell of its face, in ScN, AlN at 1.0 Å, AlN at 2.8 Å", "ScAlN₂'s indices are on its ordered cell's axes, and its (010) is the (10-10) face of its parent wurtzite"], "other_endings": [], "bonding": "shortest distance across 2.08 Å (Nb–N, the film's atom first); contacts within 1.17 times their covalent radii and 0.7 Å of both atoms' shortest: Nb–N 6.1 per nm² at 2.08–2.15 Å, Nb–Sc 9.2 per nm² at 2.88–3.50 Å", "structure": {"cell_A": [[3.322, 0.0, 0.0], [0.0, 9.868, 0.0], [0.0, 0.0, 48.0]], "symbols": "Sc N Al N N Al N Sc Sc N Al N N Al N Sc Sc N Al N N Al N Sc Sc N Al N N Al N Sc Sc N Al N N Al N Sc Sc N Al N N Al N Sc Sc N Al N N Al N Sc Sc N Al N N Al N Sc Nb Nb Nb Nb Nb Nb Nb Nb Nb Nb Nb Nb Nb Nb Nb Nb Nb Nb Nb Nb Nb", "substrate_atoms": 64, "positions_from_the_learned_potential_A": [[3.32, 9.84, 7.33], [3.32, 2.86, 7.36], [1.65, 2.43, 8.19], [1.65, 0.51, 8.34], [1.66, 2.97, 10.01], [1.66, 4.84, 10.13], [3.32, 0.31, 11.03], [3.32, 2.47, 11.08], [0.0, 0.0, 13.15], [0.0, 2.77, 13.2], [1.66, 2.38, 14.12], [1.66, 0.5, 14.24], [1.66, 2.96, 15.9], [1.66, 4.84, 16.01], [0.0, 0.31, 16.94], [0.0, 2.47, 16.99], [0.0, 0.0, 19.07], [0.0, 2.77, 19.11], [1.66, 2.38, 20.04], [1.66, 0.5, 20.16], [1.66, 2.96, 21.81], [1.66, 4.84, 21.93], [0.0, 0.31, 22.86], [0.0, 2.47, 22.91], [3.32, 0.01, 24.95], [3.32, 2.79, 25.03], [1.66, 2.4, 25.94], [1.65, 0.52, 26.06], [1.66, 2.99, 27.74], [1.63, 4.88, 27.84], [3.3, 0.21, 28.8], [0.01, 2.46, 28.83], [3.32, 4.9, 7.33], [3.32, 7.8, 7.36], [1.65, 7.37, 8.19], [1.65, 5.45, 8.34], [1.66, 7.9, 10.01], [1.66, 9.78, 10.13], [3.32, 5.24, 11.03], [3.32, 7.41, 11.08], [0.0, 4.94, 13.15], [0.0, 7.71, 13.2], [1.66, 7.31, 14.12], [1.66, 5.43, 14.24], [1.66, 7.9, 15.9], [1.66, 9.78, 16.01], [0.0, 5.24, 16.94], [0.0, 7.4, 16.99], [0.0, 4.94, 19.07], [0.0, 7.71, 19.11], [1.66, 7.31, 20.04], [1.66, 5.43, 20.16], [1.66, 7.9, 21.81], [1.66, 9.78, 21.93], [0.0, 5.24, 22.86], [0.0, 7.4, 22.91], [3.32, 4.94, 24.96], [0.01, 7.71, 25.02], [1.67, 7.3, 25.92], [1.65, 5.42, 26.07], [1.7, 7.9, 27.68], [1.65, 9.77, 27.78], [3.29, 5.33, 28.82], [0.08, 7.55, 28.82], [2.21, 9.28, 40.67], [0.55, 7.64, 39.21], [2.21, 9.29, 37.55], [0.55, 7.64, 35.9], [2.25, 9.18, 34.15], [0.6, 7.64, 32.16], [2.48, 9.79, 30.75], [2.21, 5.99, 40.67], [0.55, 4.35, 39.21], [2.21, 6.0, 37.55], [0.55, 4.35, 35.9], [2.25, 6.11, 34.17], [0.52, 4.38, 32.82], [2.52, 5.45, 30.75], [2.21, 2.7, 40.67], [0.55, 1.06, 39.21], [2.21, 2.71, 37.55], [0.55, 1.06, 35.9], [2.15, 2.7, 34.41], [0.51, 1.03, 32.77], [1.87, 2.73, 31.38]], "relaxed_positions_A": [[3.32, 9.84, 7.33], [3.32, 2.86, 7.36], [1.65, 2.43, 8.19], [1.65, 0.51, 8.34], [1.66, 2.97, 10.01], [1.66, 4.84, 10.13], [3.32, 0.31, 11.03], [3.32, 2.47, 11.08], [0.0, 0.0, 13.15], [0.0, 2.77, 13.2], [1.66, 2.38, 14.12], [1.66, 0.5, 14.24], [1.66, 2.96, 15.9], [1.66, 4.84, 16.01], [0.0, 0.31, 16.94], [0.0, 2.47, 16.99], [0.0, 0.0, 19.07], [0.0, 2.77, 19.11], [1.66, 2.38, 20.04], [1.66, 0.5, 20.16], [1.66, 2.96, 21.81], [1.66, 4.84, 21.93], [0.0, 0.31, 22.86], [0.0, 2.47, 22.91], [3.24, 0.01, 24.97], [3.24, 2.78, 25.02], [1.58, 2.4, 25.95], [1.57, 0.52, 26.06], [1.57, 2.98, 27.73], [1.53, 4.87, 27.87], [3.2, 0.22, 28.77], [-0.07, 2.44, 28.83], [3.32, 4.9, 7.33], [3.32, 7.8, 7.36], [1.65, 7.37, 8.19], [1.65, 5.45, 8.34], [1.66, 7.9, 10.01], [1.66, 9.78, 10.13], [3.32, 5.24, 11.03], [3.32, 7.41, 11.08], [0.0, 4.94, 13.15], [0.0, 7.71, 13.2], [1.66, 7.31, 14.12], [1.66, 5.43, 14.24], [1.66, 7.9, 15.9], [1.66, 9.78, 16.01], [0.0, 5.24, 16.94], [0.0, 7.4, 16.99], [0.0, 4.94, 19.07], [0.0, 7.71, 19.11], [1.66, 7.31, 20.04], [1.66, 5.43, 20.16], [1.66, 7.9, 21.81], [1.66, 9.78, 21.93], [0.0, 5.24, 22.86], [0.0, 7.4, 22.91], [3.24, 4.94, 24.98], [-0.08, 7.71, 25.01], [1.58, 7.3, 25.93], [1.57, 5.42, 26.07], [1.59, 7.9, 27.67], [1.55, 9.76, 27.81], [3.19, 5.34, 28.79], [-0.04, 7.55, 28.82], [2.43, 9.26, 40.74], [0.77, 7.62, 39.28], [2.43, 9.26, 37.63], [0.77, 7.62, 35.97], [2.46, 9.17, 34.25], [0.86, 7.61, 32.2], [2.7, 9.76, 30.84], [2.43, 5.97, 40.74], [0.77, 4.33, 39.28], [2.43, 5.98, 37.63], [0.77, 4.33, 35.97], [2.47, 6.07, 34.27], [0.75, 4.38, 32.86], [2.73, 5.43, 30.82], [2.43, 2.68, 40.74], [0.77, 1.04, 39.28], [2.43, 2.69, 37.63], [0.77, 1.04, 35.97], [2.39, 2.68, 34.46], [0.73, 0.99, 32.84], [1.99, 2.71, 31.41]], "largest_force_eV_per_A": 0.044}, "run_times": ["structure search with the learned potential PET-MAD and D3 (85 atoms): 128 s on 16 vCPUs (AMD EPYC).", "r²SCAN+rVV10 potentials and edges of a bulk crystal in our DFT code (8 atoms): 4 s on 16 vCPUs (AMD EPYC).", "HSE06 band edges of a bulk crystal in our DFT code (8 atoms): 5 s on 16 vCPUs (AMD EPYC).", "r²SCAN+rVV10 relaxation of a slab in our DFT code, 3 runs (21 to 85 atoms): 24 to 307 s each on 16 vCPUs (AMD EPYC, Intel Xeon).", "r²SCAN+rVV10 single point of a slab in our DFT code, 3 runs (21 to 85 atoms): 12 to 255 s each on 16 vCPUs (AMD EPYC)."]}